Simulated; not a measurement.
{"property": "how strain changes a point defect's energies", "host": "polar orthorhombic HfO2", "formula": "HfO2", "defect": "Si on a site of Hf", "symbol": "Si_Hf", "method": "Plane-wave PAW DFT, in a supercell of 144 sites with one k-point away from Γ, Gaussian smearing of 0.01 eV and no symmetry, at 0 K and without vibrations, dispersion or spin–orbit coupling. Each charge starts from its own lowest site, structure and spin, which a search of many sites, rebonded shapes and random moves had found in r²SCAN and HSE06, without strain and with an older build. HSE06 relaxed the atoms to 0.005 eV/Å without strain, and to 0.01 at each strain of the series. DD-r²SCAN and r²SCAN each moved the atoms again, without strain. Each method has its own lattice and elastic constants, and its cutoff's middle is 510 eV in HSE06, 570 eV in DD-r²SCAN and 570 eV in r²SCAN. DD-r²SCAN is a dielectric-dependent global hybrid on r²SCAN, whose 21.2% of exact exchange is the inverse of r²SCAN's optical permittivity. Each relaxed cell was searched for lower electronic states, with an open shell's net spin held. A strained one starts from the unstrained structure and magnetic order, so another form may come lower under strain. Dipoles come from the stress less the perfect supercell's, averaged over the defect's own symmetry. Charged formation energies have Kumagai and Oba's correction, with r²SCAN's static permittivity and its slope in the strain. Their dipoles take the band edge's own slope, in place of the program's estimated offset.", "known_error": "Against measurements, and as a share of their mean size, HSE06 missed the volumes of 12 dopants in Si, Ge, GaAs and diamond by 20% on average, the pressure shifts of 16 levels in Si, Ge, GaAs and InP by 19%, and the traceless dipoles of 6 defects in Si and diamond by 26%, with every clear sign right. Most of those levels' shifts are largely the band's own. No other host was checked, and so no oxide or nitride.", "definitions": "Strain and stress are positive in tension. The conventional cell's a lies along x and its b in the plane of x and y, and tensors are listed as xx, yy, zz, yz, xz and xy. The elastic dipole is minus the formation energy's slope in the strain, with the atoms' chemical potentials fixed. The relaxation volume is that energy's slope in the pressure, where 1 Å³ is 6.24 meV/GPa. It's the crystal's change of volume at a fixed number of sites. An atom's listed neighbours are only its nearest, and may leave out bonds that are over about a tenth longer. A charged defect's values depend on where its electrons go, and have the Fermi level tied to the valence band's top unless they name the conduction band. Where a strain splits either edge, dipoles and slopes take its mean, while the series takes the highest valence state and the lowest conduction one. Under biaxial strain the crystal is a film on the named plane with a free face, and under uniaxial stress a bar along the named direction with free sides, both by linear elasticity. The values hold only for the printed form and its copies under the host's symmetry. Any form on an unlike site or along an unlike bond wasn't strained, though it can lie close in energy and have slopes of the other sign.", "notes": ["By the search it can also take the charge -2, at which it wasn't strained.", "All the methods share a supercell and k-point that needn't have the host's symmetry. Where an unpaired electron has nearly equal orbitals to choose from, that can pick one or turn the dipole."], "host_crystal": {"space_group": "Pca2_1", "a_b_c_Å": {"HSE06": [5.245, 5.034, 5.061], "DD-r²SCAN": [5.226, 5.017, 5.043], "r²SCAN": [5.246, 5.03, 5.059]}, "volume_per_atom_Å3": {"HSE06": 11.14, "DD-r²SCAN": 11.02, "r²SCAN": 11.12}, "bulk_modulus_GPa": {"HSE06": 222, "DD-r²SCAN": 235, "r²SCAN": 223}, "elastic_constants_in_HSE06_GPa": {"C11": 384, "C12": 146, "C13": 108, "C22": 425, "C23": 134, "C33": 416, "C44": 100, "C55": 93, "C66": 137}, "band_gap_eV": {"HSE06": 6.09, "DD-r²SCAN": 6.9, "r²SCAN": 4.94}, "gap_under_pressure_meV_per_GPa": {"HSE06": 8.8, "DD-r²SCAN": 11.3, "r²SCAN": 11.1}, "dipole_to_add_per_unit_charge_for_the_conduction_band_in_HSE06_eV": [-0.1, 2.9, 3.4, 0.0, 0.0, 0.0]}, "states": [{"charge": 1, "net_spin_μB": 1, "structure_in_HSE06": {"point_group_within_0.04_Å": "1", "in_words": "One Si has 6 O at 1.78 to 1.87 Å, and lies 0.42 Å from a site of Hf, which in the perfect crystal has 7 neighbours at a mean 2.15 Å. The host's other largest moves are O by 0.61 Å, O by 0.40 Å, O by 0.37 Å and O by 0.32 Å. The largest moments, in μB, are 0.68 on O and 0.23 on O.", "nearest_atoms_Å": ["Si 0.00 0.00 0.00", "O 0.88 -1.24 -0.92", "O 1.39 0.88 0.71", "O -0.22 -1.01 1.48", "O -1.02 1.17 0.95", "O -1.33 -1.03 -0.81", "O -0.52 1.12 -1.39", "O 2.12 1.14 -1.74"]}, "Bader_charges_and_volumes_in_HSE06": "Si +3.29 e and 2.8 Å³; the perfect host's Hf +2.78 e and 9.7 Å³; the perfect host's O -1.39 e and 11.9 Å³", "elastic_dipole_eV": {"HSE06": [3.4, -8.5, -4.2, -4.3, -3.8, -1.4], "DD-r²SCAN": [2.5, -9.4, -4.6, -3.9, -4.5, -1.5], "r²SCAN": [1.9, -8.4, -4.6, -4.3, -4.1, -0.4]}, "relaxation_volume_Å3": {"HSE06": -1.9, "DD-r²SCAN": -2.4, "r²SCAN": -2.4}, "relaxation_volume_with_the_Fermi_level_at_the_conduction_band_Å3": {"HSE06": -0.5, "DD-r²SCAN": -0.6, "r²SCAN": -0.7}, "slopes_of_the_formation_energy": {"meV_per_%_of_biaxial_strain": {"(0 0 1)": {"HSE06": 26, "DD-r²SCAN": 41, "r²SCAN": 37}}, "meV_per_%_of_strain_under_uniaxial_stress": {"[1 0 0]": {"HSE06": -66, "DD-r²SCAN": -61, "r²SCAN": -53}}}}, {"charge": 0, "net_spin_μB": 0, "structure_in_HSE06": {"point_group_within_0.1_Å": "1", "in_words": "One Si has 5 O at 1.74 to 1.86 Å, and lies 0.27 Å from a site of Hf, which in the perfect crystal has 7 neighbours at a mean 2.15 Å. The host's other largest moves are O by 0.52 Å, O by 0.44 Å, O by 0.41 Å and O by 0.31 Å.", "nearest_atoms_Å": ["Si 0.00 0.00 0.00", "O 0.96 -1.23 -0.76", "O -0.36 -0.79 1.55", "O -0.51 1.20 -1.26", "O -1.52 -0.81 -0.69", "O 1.28 1.05 0.84", "O 2.04 1.41 -1.60"]}, "Bader_charges_and_volumes_in_HSE06": "Si +3.27 e and 3.0 Å³", "elastic_dipole_eV": {"HSE06": [4.3, -9.0, -7.6, -3.6, -6.7, 0.3], "DD-r²SCAN": [3.0, -9.6, -8.1, -3.8, -6.9, 0.8], "r²SCAN": [3.6, -8.6, -7.7, -3.6, -6.6, 0.9]}, "relaxation_volume_Å3": {"HSE06": -2.6, "DD-r²SCAN": -3.2, "r²SCAN": -2.8}, "slopes_of_the_formation_energy": {"meV_per_%_of_biaxial_strain": {"(0 0 1)": {"HSE06": 2, "DD-r²SCAN": 17, "r²SCAN": 5}}, "meV_per_%_of_strain_under_uniaxial_stress": {"[1 0 0]": {"HSE06": -82, "DD-r²SCAN": -74, "r²SCAN": -75}}}}, {"charge": -1, "net_spin_μB": 1, "structure_in_HSE06": {"point_group_within_0.04_Å": "1", "in_words": "One Si has 3 O at 1.67 to 1.71 Å, and lies 0.60 Å from a site of Hf, which in the perfect crystal has 7 neighbours at a mean 2.15 Å. The host's other largest moves are O by 0.31 Å. The largest moments, in μB, are 0.55 on Si.", "nearest_atoms_Å": ["Si 0.00 0.00 0.00", "O -0.98 1.17 -0.69", "O 0.32 0.49 1.58", "O 1.48 0.42 -0.74", "O 1.04 -2.12 -1.50"]}, "Bader_charges_and_volumes_in_HSE06": "Si +2.51 e and 7.5 Å³", "elastic_dipole_eV": {"HSE06": [2.8, 6.6, 4.3, 1.0, 0.6, -0.2], "DD-r²SCAN": [3.2, 7.0, 4.6, 0.9, 0.6, -0.4], "r²SCAN": [2.7, 6.2, 4.2, 1.0, 0.6, -0.4]}, "relaxation_volume_Å3": {"HSE06": 3.2, "DD-r²SCAN": 3.3, "r²SCAN": 3.1}, "relaxation_volume_with_the_Fermi_level_at_the_conduction_band_Å3": {"HSE06": 1.8, "DD-r²SCAN": 1.5, "r²SCAN": 1.3}, "slopes_of_the_formation_energy": {"meV_per_%_of_biaxial_strain": {"(0 0 1)": {"HSE06": -69, "DD-r²SCAN": -74, "r²SCAN": -64}}, "meV_per_%_of_strain_under_uniaxial_stress": {"[1 0 0]": {"HSE06": -1, "DD-r²SCAN": -2, "r²SCAN": -1}}}}], "levels": [{"transition": "(+1/0)", "above_the_valence_band_eV": {"HSE06": 0.98, "DD-r²SCAN": 1.4, "r²SCAN": 0.28}, "growth_of_its_distance_from_the_valence_band_meV_per_GPa": {"HSE06": -5, "DD-r²SCAN": -5, "r²SCAN": -2}, "growth_of_its_distance_from_the_conduction_band_meV_per_GPa": {"HSE06": 13, "DD-r²SCAN": 16, "r²SCAN": 14}}, {"transition": "(0/-1)", "above_the_valence_band_eV": {"HSE06": 4.96, "DD-r²SCAN": 5.37, "r²SCAN": 4.1}, "growth_of_its_distance_from_the_valence_band_meV_per_GPa": {"HSE06": 36, "DD-r²SCAN": 40, "r²SCAN": 37}, "growth_of_its_distance_from_the_conduction_band_meV_per_GPa": {"HSE06": -27, "DD-r²SCAN": -29, "r²SCAN": -26}}], "agreement_of_the_methods": "Each of the defect's volumes and slopes has 3 methods. Of the 13 that aren't close to zero, they agree on every sign, and their range is a median 18% of the largest size. They agree on the order of the charges' volumes.", "series_in_HSE06": {"hydrostatic_pressure": {"volume_change_%": [-1.5, 0.0, 1.5], "pressure_GPa": [3.48, 0.0, -3.15], "band_gap_eV": [6.121, 6.085, 6.062], "charge_+1": {"change_in_formation_energy_meV": [-50, 0, 20], "the_same_at_the_conduction_band_meV": [-14, 0, -3], "mean_distance_from_Si_to_its_6_nearest_O_Å": [1.816, 1.82, 1.823]}, "charge_0": {"change_in_formation_energy_meV": [-73, 0, 34], "mean_distance_from_Si_to_its_5_nearest_O_Å": [1.816, 1.808, 1.803]}, "charge_-1": {"change_in_formation_energy_meV": [61, 0, -70], "mean_distance_from_Si_to_its_3_nearest_O_Å": [1.693, 1.69, 1.687]}, "(+1/0)_above_the_valence_band_eV": [0.958, 0.981, 0.996], "(0/-1)_above_the_valence_band_eV": [5.092, 4.958, 4.853]}, "biaxial_strain_on_(0 0 1)": {"strain_%": [-2.0, -1.0, 0.0, 1.0, 2.0], "stress_GPa": [-10.51, -5.04, 0.0, 4.52, 8.34], "volume_change_per_unit_strain": 1.42, "band_gap_eV": [6.093, 6.098, 6.085, 6.081, 6.102], "rise_of_the_valence_top_beyond_its_mean_slope_meV": [17, -2, 0, -3, -18], "charge_+1": {"change_in_formation_energy_meV": [-129, -51, 0, -6, -77], "the_same_at_the_conduction_band_meV": [-121, -38, 0, -11, -60], "mean_distance_from_Si_to_its_6_nearest_O_Å": [1.815, 1.817, 1.82, 1.822, 1.824]}, "charge_0": {"change_in_formation_energy_meV": [-158, -45, 0, -39, -153], "mean_distance_from_Si_to_its_5_nearest_O_Å": [1.828, 1.822, 1.808, 1.8, 1.799]}, "charge_-1": {"change_in_formation_energy_meV": [45, 53, 0, -83, -185], "mean_distance_from_Si_to_its_3_nearest_O_Å": [1.7, 1.695, 1.69, 1.686, 1.682]}, "(+1/0)_above_the_valence_band_eV": [0.952, 0.987, 0.981, 0.949, 0.906], "(0/-1)_above_the_valence_band_eV": [5.161, 5.056, 4.958, 4.913, 4.925]}, "uniaxial_stress_along_[1 0 0]": {"strain_%": [-1.0, 0.0, 1.0], "stress_GPa": [-3.36, 0.0, 3.11], "volume_change_per_unit_strain": 0.54, "band_gap_eV": [6.071, 6.085, 6.102], "charge_+1": {"change_in_formation_energy_meV": [54, 0, -82], "the_same_at_the_conduction_band_meV": [39, 0, -65], "mean_distance_from_Si_to_its_6_nearest_O_Å": [1.821, 1.82, 1.818]}, "charge_0": {"change_in_formation_energy_meV": [67, 0, -97], "mean_distance_from_Si_to_its_5_nearest_O_Å": [1.813, 1.808, 1.803]}, "charge_-1": {"change_in_formation_energy_meV": [-2, 0, -5], "mean_distance_from_Si_to_its_3_nearest_O_Å": [1.69, 1.69, 1.69]}, "(+1/0)_above_the_valence_band_eV": [0.995, 0.981, 0.966], "(0/-1)_above_the_valence_band_eV": [4.888, 4.958, 5.05]}}, "run_times": ["HSE06 relaxation and search for lower states of the perfect supercell, in the DFT code (144 atoms): 43 s on one H200.", "HSE06 relaxation and search for lower states, in the DFT code, 3 runs (144 atoms): 40 to 44 s each on one H200.", "HSE06 relaxations and searches for lower states under strain of the perfect supercell, in the DFT code, 3 runs (144 atoms): 71 to 142 s each on one H200.", "HSE06 relaxations and searches for lower states under strain, in the DFT code, 2 runs (144 atoms): 269 to 322 s each on one H200.", "HSE06 relaxations and searches for lower states under strain, in the DFT code (144 atoms): 246 s on one H100.", "DD-r²SCAN relaxation and search for lower states of the perfect supercell, in the DFT code (144 atoms): 57 s on one H100.", "DD-r²SCAN relaxation and search for lower states, in the DFT code, 3 runs (144 atoms): 46 to 64 s each on one H200.", "r²SCAN relaxation and search for lower states of the perfect supercell, in the DFT code (144 atoms): 171 s on 16 vCPUs (AMD EPYC).", "r²SCAN relaxation and search for lower states, in the DFT code, 3 runs (144 atoms): 138 to 189 s each on 16 vCPUs (AMD EPYC)."]}